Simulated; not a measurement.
{"material": "I4/mmm Pt₂Si(101) on R-3c AlF₃(01-12)", "family": "metals on semiconductors and insulators", "design": {"substrate": "AlF3", "film": "Pt2Si", "fit": 1}, "method": "One abrupt interface between two stoichiometric slabs in vacuum, at 0 K, with the film strained to the substrate. Indices are on the axes of each space group's standard setting. Each crystal was relaxed beforehand in r²SCAN+rVV10 in VASP. The learned potential PET-MAD ranked its faces and endings, and with D3 chose the arrangement, and but for magnetic metals and some other magnets set the film's thinning and inner displacements and each slab's far face, which DFT holds as they are. r²SCAN+rVV10 in our DFT code (PAW, 480 eV, dipole correction) relaxed up to 6 Å on each side of the interface, and the same atoms of each slab alone, for up to three pairs of endings. The values are those of the pair with the highest work of separation less the cost of its two cuts, which is the potential's less what the bare slabs gain in DFT. Band edges are those of the unstrained bulk crystals in HSE06, plus any spin–orbit shift from r²SCAN in VASP, lined up by the atoms' potentials in each slab's middle, and followed to the interface along any field there.", "check_against_measurements": {"summary": "The barriers were compared with published measurements on 249 pairs, whatever face was measured and with a pair's two barriers related by its measured gap, and were 0.45 eV off for electrons and 0.53 for holes (root mean square), with the largest misses on wide gaps. Their differences between two substrates under one metal beat predicting none, though for electrons only narrowly without the gaps of over 5 eV, but those between two metals on one substrate didn't: they were 0.44 eV off against 0.38, though 70% of those measured at 0.2 eV or more had the right sign. The works were compared with those of 62 pairs, mostly from liquid drops on ceramics or glass and then raised by 28% (the median by which the solid metals' calculated surface energies exceed their liquids' measured surface tensions), and were 0.76 J/m² too high on average, most of all on nitrides, SiC and diamond, and their differences were worse than predicting none (1.04 against 0.54 J/m²). The dipole is unchecked. Where two metals' barriers were calculated to differ by 0.65 eV or more, the measured difference was typically a third of that, so a ranking of metals is the calculation's, and may not hold in real contacts. The 25 electron barriers that were calculated at 0.6 eV or less, with 1.5 eV or more for holes, were 0.5 eV too low on average. About a fifth of the library was added after this comparison: most of its magnets, ordered alloys and semimetals, every crystal of over 24 atoms, and those with Pr, Nd or a noble gas. Eleven electron barriers with those metals, seven of them Cr's, were then 0.77 eV off, or 0.43 without Cr on BN, which was 2.2 eV too low. Three more were stopped unfinished.", "properties": {"electron barrier": {"bar": "missed, with an error in a change of substrate of 0.63 eV, against a bar of 0.40 and 1.31 for predicting no change", "least_change_taken_as_resolved": "0.65 eV"}, "hole barrier": {"bar": "missed, with an error in a change of substrate of 0.80 eV, against a bar of 0.40 and 1.71 for predicting no change", "least_change_taken_as_resolved": "0.8 eV"}}, "failed": {"a barrier's change between two metals on one substrate": "an error of 0.44 eV, against a bar of 0.40 and 0.38 for predicting no change", "work of separation": "an error in a change of 1.04 J/m², against a bar of 0.45 and 0.54 for predicting no change"}}, "known_limit": "Against measurements of liquid metals on crystals with a gap, this method's works of separation did worse than predicting no change. They are those of ideal, clean faces, and can be many times the measured ones, above all on diamond, SiC and nitrides. Our DFT code often warns that a k-mesh, which is shifted off Γ, lacks the crystal's symmetry. For 107 bulk crystals with that warning, the HSE06 gaps were within 0.1 eV of VASP's. Its effect on the slabs is untested.", "warnings": ["Nothing tests how far the two crystals would react in time, or whether this interface could be grown. Other faces, endings or oxygen contents can give very different values."], "caution": "Some of these results are doubtful; see the notes after them.", "substrate": {"formula": "AlF3", "space_group": "R-3c", "lattice_lengths_A": [4.795, 4.795, 12.48], "face": "(01-12)", "cells_in_the_ending": 1, "outer_planes_before_relaxing": "F, F₂ at 1.4 Å, Al₂ at 1.7 Å, F₂ at 2.1 Å (the cut goes through a plane of F₂, and leaves it partly filled, with F)", "on_the_relaxed_bare_face": "each element's outermost atom lies at a depth of 0.0 Å for F and 1.6 Å for Al", "hse06_gap_eV": 10.75, "r2scan_rvv10_gap_without_spin_orbit_coupling_eV": 9.22, "spin_orbit_coupling_included": false, "bare_ionisation_energy_eV": 13.58, "bare_electron_affinity_eV": 2.84}, "film": {"formula": "Pt2Si", "space_group": "I4/mmm", "lattice_lengths_A": [3.938, 3.938, 5.954], "face": "(101)", "cells_in_the_ending": 1, "outer_planes_before_relaxing": "Pt, Si at 0.8 Å, Pt at 1.6 Å", "on_the_relaxed_bare_face": "each element's outermost atom lies at a depth of 0.0 Å for Pt and 0.5 Å for Si", "note": "The lattice lengths are the unstrained crystal's, and the bare levels the strained film's.", "bare_work_function_eV": 5.15}, "fit": "5 cells of Pt₂Si(101) on 3 of AlF₃(01-12), with [13-1] along [20-2-1], in 71.9 Å² and 204 atoms; the film is strained by +1.9% and +0.3% in the plane and −1.1% along its normal", "values": {"electron_barrier_eV": 2.34, "hole_barrier_eV": 8.41, "work_of_separation_J_per_m2": 0.31, "shortest_distance_across_A": 2.52, "interface_dipole_eV": -0.03}, "standard_errors": {}, "definitions": {"electron_barrier_eV": "The substrate's conduction edge less the Fermi level.", "hole_barrier_eV": "The Fermi level less the substrate's valence edge.", "work_of_separation_J_per_m2": "The energy to part the interface into two relaxed slabs, with the film still strained.", "shortest_distance_across_A": "The shortest distance between an atom of the substrate and one of the film.", "interface_dipole_eV": "How far joining raises the film's levels against the substrate's, from where a common vacuum level puts them."}, "search": ["the learned potential PET-MAD, with D3's dispersion, relaxed 32 placings, and has a work of separation of 0.46 J/m² for this one", "AlF₃ ends, before relaxing and in one cell of its face, in F, F₂ at 1.4 Å, Al₂ at 1.7 Å, F₂ at 2.1 Å (the cut goes through a plane of F₂, and leaves it partly filled, with F)", "Pt₂Si ends, before relaxing and in one cell of its face, in Pt, Si at 0.8 Å, Pt at 1.6 Å"], "other_endings": [], "bonding": "shortest distance across 2.52 Å (Pt–F, the film's atom first); contacts within 1.17 times their covalent radii and 0.7 Å of both atoms' shortest: none", "structure": {"cell_A": [[4.795, 4.997, 0.0], [-9.59, 4.997, 0.0], [0.0, 0.0, 48.0]], "symbols": "F F F Al Al F F F F F F Al Al F F F F F F Al Al F F F F F F Al Al F F F F F F Al Al F F F F F F Al Al F F F F F F Al Al F F F F F F Al Al F F F F F F Al Al F F F F F F Al Al F F F F F F Al Al F F F F F F Al Al F F F F F F Al Al F F F F F F Al Al F F F F F F Al Al F F F F F F Al Al F F F F F F Al Al F F F F F F Al Al F F F Pt Si Pt Pt Si Pt Pt Si Pt Pt Si Pt Pt Si Pt Pt Si Pt Pt Si Pt Pt Si Pt Pt Si Pt Pt Si Pt Pt Si Pt Pt Si Pt Pt Si Pt Pt Si Pt Pt Si Pt Pt Si Pt Pt Si Pt Pt Si Pt Pt Si Pt Pt Si Pt", "substrate_atoms": 144, "positions_from_the_learned_potential_A": [[-0.48, 6.12, 7.16], [-3.28, 7.04, 8.54], [-8.48, 4.5, 8.49], [0.03, 5.98, 8.74], [-2.4, 8.46, 9.09], [-6.16, 4.88, 9.21], [-0.94, 7.48, 9.25], [-2.94, 8.39, 10.74], [-4.33, 5.88, 10.6], [-5.76, 4.3, 12.03], [-1.44, 6.81, 12.04], [-2.39, 8.29, 12.44], [0.01, 5.79, 12.36], [-3.84, 7.27, 12.75], [-8.15, 4.77, 12.75], [-0.48, 5.69, 14.13], [-1.91, 8.19, 14.13], [-3.35, 6.61, 15.51], [-3.84, 9.11, 15.51], [-0.0, 5.59, 15.86], [-2.4, 8.09, 15.86], [-6.24, 4.57, 16.21], [-0.96, 7.07, 16.21], [-2.88, 7.99, 17.59], [-4.31, 5.49, 17.59], [-5.75, 3.91, 18.97], [-1.44, 6.41, 18.97], [-2.4, 7.89, 19.32], [-0.0, 5.39, 19.32], [-3.84, 6.87, 19.67], [-8.15, 4.38, 19.67], [-0.48, 5.29, 21.05], [-1.91, 7.79, 21.05], [-3.33, 6.2, 22.44], [-3.83, 8.68, 22.45], [0.02, 5.19, 22.73], [-2.38, 7.68, 22.8], [-6.21, 4.17, 23.17], [-0.93, 6.66, 23.16], [-2.84, 7.57, 24.6], [-4.23, 5.08, 24.46], [-5.78, 3.57, 26.0], [-1.43, 5.97, 25.99], [-2.42, 7.48, 26.39], [-4.76, 5.0, 26.09], [-3.9, 6.41, 26.67], [-3.48, 8.96, 26.69], [-1.95, 7.41, 28.01], [-5.28, 6.12, 7.16], [1.52, 2.05, 8.54], [1.11, 4.5, 8.49], [-4.76, 5.98, 8.74], [2.39, 3.46, 9.09], [3.43, 4.88, 9.21], [-5.74, 7.48, 9.25], [1.85, 3.39, 10.74], [0.47, 0.88, 10.6], [3.83, 4.3, 12.03], [-6.24, 6.81, 12.04], [2.4, 3.29, 12.44], [-4.79, 5.79, 12.36], [0.96, 2.27, 12.75], [1.44, 4.77, 12.75], [-5.28, 5.69, 14.13], [2.88, 3.19, 14.13], [1.44, 1.61, 15.51], [0.96, 4.11, 15.51], [-4.8, 5.59, 15.86], [2.4, 3.09, 15.86], [3.35, 4.57, 16.21], [-5.75, 7.07, 16.21], [1.91, 2.99, 17.59], [-9.11, 5.49, 17.59], [-5.75, 8.91, 18.97], [-6.24, 6.41, 18.97], [2.4, 2.89, 19.32], [-4.8, 5.39, 19.32], [0.96, 1.88, 19.67], [1.44, 4.38, 19.67], [-5.28, 5.29, 21.05], [-6.71, 7.79, 21.05], [-8.12, 6.2, 22.43], [0.97, 3.69, 22.45], [-4.78, 5.19, 22.73], [2.42, 2.69, 22.79], [3.38, 4.17, 23.17], [-5.73, 6.66, 23.16], [1.93, 2.59, 24.59], [-9.01, 5.09, 24.45], [-5.79, 8.57, 25.98], [-6.24, 5.97, 25.93], [2.37, 2.48, 26.36], [-9.56, 4.99, 26.07], [0.9, 1.41, 26.68], [1.31, 3.95, 26.72], [-6.68, 7.37, 27.97], [-0.48, 1.12, 7.16], [-3.28, 2.05, 8.54], [-3.69, 4.5, 8.49], [0.03, 0.99, 8.74], [-2.4, 3.46, 9.09], [-1.37, 4.88, 9.21], [-0.94, 2.48, 9.25], [-2.94, 3.39, 10.74], [0.47, 5.88, 10.6], [-0.96, 4.3, 12.03], [-1.44, 1.81, 12.04], [-2.39, 3.29, 12.44], [0.01, 0.79, 12.36], [-3.84, 2.27, 12.75], [-3.35, 4.77, 12.75], [-0.48, 0.69, 14.13], [-1.91, 3.19, 14.13], [1.44, 6.61, 15.51], [-3.84, 4.11, 15.51], [-0.0, 0.59, 15.86], [-2.4, 3.09, 15.86], [-1.44, 4.57, 16.21], [-0.96, 2.07, 16.21], [-2.88, 2.99, 17.59], [0.48, 5.49, 17.59], [-0.96, 3.91, 18.97], [-1.44, 1.41, 18.97], [-2.4, 2.89, 19.32], [-0.0, 0.4, 19.32], [0.96, 6.87, 19.67], [-3.35, 4.38, 19.67], [-0.48, 0.3, 21.05], [-1.91, 2.8, 21.05], [1.47, 6.2, 22.42], [-3.83, 3.69, 22.44], [0.02, 0.19, 22.72], [-2.38, 2.69, 22.78], [-1.41, 4.17, 23.16], [-0.94, 1.66, 23.16], [-2.87, 2.58, 24.57], [0.58, 5.1, 24.45], [-0.98, 3.57, 25.89], [-1.44, 0.97, 25.94], [-2.41, 2.5, 26.33], [0.04, 5.0, 26.08], [0.93, 6.41, 26.67], [-3.45, 3.97, 26.68], [-1.83, 2.45, 27.92], [-0.2, 0.84, 40.84], [3.0, 4.15, 40.41], [-2.44, 1.53, 39.46], [3.0, 4.21, 37.89], [-2.42, 1.52, 37.07], [-0.17, 0.82, 36.28], [-2.38, 1.38, 34.64], [-0.13, 0.69, 33.86], [3.08, 3.99, 33.05], [-0.13, 0.68, 31.48], [-7.48, 5.05, 30.51], [-2.4, 1.3, 30.06], [-3.08, 3.84, 40.84], [0.12, 7.15, 40.41], [-5.32, 4.53, 39.46], [0.13, 7.21, 37.89], [-5.3, 4.52, 37.07], [-3.05, 3.82, 36.28], [-5.26, 4.38, 34.64], [-3.02, 3.69, 33.85], [0.19, 6.99, 33.04], [-3.0, 3.66, 31.45], [-0.78, 3.03, 30.54], [-5.23, 4.38, 30.08], [-5.96, 6.84, 40.84], [-7.55, 5.15, 40.41], [1.4, 2.53, 39.46], [-7.54, 5.21, 37.89], [1.42, 2.52, 37.07], [-5.93, 6.82, 36.28], [1.46, 2.38, 34.64], [-5.89, 6.69, 33.85], [-7.48, 4.99, 33.03], [-5.88, 6.68, 31.46], [-3.63, 6.06, 30.49], [1.43, 2.36, 30.07], [0.76, 4.84, 40.84], [-0.84, 3.15, 40.41], [-1.48, 5.53, 39.46], [-0.83, 3.21, 37.89], [-1.46, 5.51, 37.07], [0.78, 4.82, 36.28], [-1.42, 5.38, 34.64], [0.83, 4.69, 33.87], [-0.77, 3.0, 33.05], [0.84, 4.67, 31.49], [3.07, 4.03, 30.55], [-1.38, 5.34, 30.07], [-2.12, 7.84, 40.84], [-3.71, 6.15, 40.41], [-4.36, 8.53, 39.46], [-3.71, 6.21, 37.89], [-4.34, 8.51, 37.07], [-2.09, 7.82, 36.28], [-4.3, 8.38, 34.64], [-2.06, 7.68, 33.85], [-3.64, 5.98, 33.03], [-2.04, 7.67, 31.45], [0.18, 7.06, 30.5], [-4.29, 8.38, 30.06]], "relaxed_positions_A": [[-0.48, 6.12, 7.16], [-3.28, 7.04, 8.54], [-8.48, 4.5, 8.49], [0.03, 5.98, 8.74], [-2.4, 8.46, 9.09], [-6.16, 4.88, 9.21], [-0.94, 7.48, 9.25], [-2.94, 8.39, 10.74], [-4.33, 5.88, 10.6], [-5.76, 4.3, 12.03], [-1.44, 6.81, 12.04], [-2.39, 8.29, 12.44], [0.01, 5.79, 12.36], [-3.84, 7.27, 12.75], [-8.15, 4.77, 12.75], [-0.48, 5.69, 14.13], [-1.91, 8.19, 14.13], [-3.35, 6.61, 15.51], [-3.84, 9.11, 15.51], [0.0, 5.59, 15.86], [-2.4, 8.09, 15.86], [-6.24, 4.57, 16.21], [-0.96, 7.07, 16.21], [-2.88, 7.99, 17.59], [-4.31, 5.49, 17.59], [-5.75, 3.91, 18.97], [-1.44, 6.41, 18.97], [-2.4, 7.89, 19.32], [0.0, 5.39, 19.32], [-3.84, 6.87, 19.67], [-8.15, 4.38, 19.67], [-0.48, 5.29, 21.05], [-1.91, 7.79, 21.05], [-3.34, 6.21, 22.42], [-3.83, 8.7, 22.42], [0.01, 5.19, 22.75], [-2.39, 7.69, 22.82], [-6.22, 4.17, 23.14], [-0.94, 6.67, 23.14], [-2.85, 7.58, 24.58], [-4.25, 5.08, 24.46], [-5.8, 3.59, 25.95], [-1.42, 6.0, 25.94], [-2.42, 7.49, 26.41], [-4.78, 5.01, 26.13], [-3.89, 6.43, 26.64], [-3.47, 8.97, 26.66], [-1.91, 7.4, 28.0], [-5.28, 6.12, 7.16], [1.52, 2.05, 8.54], [1.11, 4.5, 8.49], [-4.76, 5.98, 8.74], [2.39, 3.46, 9.09], [3.43, 4.88, 9.21], [-5.74, 7.48, 9.25], [1.85, 3.39, 10.74], [0.47, 0.88, 10.6], [3.83, 4.3, 12.03], [-6.24, 6.81, 12.04], [2.4, 3.29, 12.44], [-4.79, 5.79, 12.36], [0.96, 2.27, 12.75], [1.44, 4.77, 12.75], [-5.28, 5.69, 14.13], [2.88, 3.19, 14.13], [1.44, 1.61, 15.51], [0.96, 4.11, 15.51], [-4.8, 5.59, 15.86], [2.4, 3.09, 15.86], [3.35, 4.57, 16.21], [-5.75, 7.07, 16.21], [1.91, 2.99, 17.59], [-9.11, 5.49, 17.59], [-5.75, 8.91, 18.97], [-6.24, 6.41, 18.97], [2.4, 2.89, 19.32], [-4.8, 5.39, 19.32], [0.96, 1.88, 19.67], [1.44, 4.38, 19.67], [-5.28, 5.29, 21.05], [-6.71, 7.79, 21.05], [-8.13, 6.21, 22.41], [0.97, 3.71, 22.43], [-4.78, 5.19, 22.75], [2.41, 2.69, 22.81], [3.37, 4.18, 23.14], [-5.74, 6.67, 23.14], [1.92, 2.61, 24.56], [-9.03, 5.1, 24.45], [-5.81, 8.59, 25.92], [-6.23, 5.99, 25.9], [2.38, 2.49, 26.36], [-9.57, 5.01, 26.1], [0.91, 1.43, 26.63], [1.32, 3.95, 26.67], [-6.64, 7.36, 27.94], [-0.48, 1.12, 7.16], [-3.28, 2.05, 8.54], [-3.69, 4.5, 8.49], [0.03, 0.99, 8.74], [-2.4, 3.46, 9.09], [-1.37, 4.88, 9.21], [-0.94, 2.48, 9.25], [-2.94, 3.39, 10.74], [0.47, 5.88, 10.6], [-0.96, 4.3, 12.03], [-1.44, 1.81, 12.04], [-2.39, 3.29, 12.44], [0.01, 0.79, 12.36], [-3.84, 2.27, 12.75], [-3.35, 4.77, 12.75], [-0.48, 0.69, 14.13], [-1.91, 3.19, 14.13], [1.44, 6.61, 15.51], [-3.84, 4.11, 15.51], [0.0, 0.59, 15.86], [-2.4, 3.09, 15.86], [-1.44, 4.57, 16.21], [-0.96, 2.07, 16.21], [-2.88, 2.99, 17.59], [0.48, 5.49, 17.59], [-0.96, 3.91, 18.97], [-1.44, 1.41, 18.97], [-2.4, 2.89, 19.32], [0.0, 0.4, 19.32], [0.96, 6.87, 19.67], [-3.35, 4.38, 19.67], [-0.48, 0.3, 21.05], [-1.91, 2.8, 21.05], [1.46, 6.21, 22.41], [-3.83, 3.7, 22.42], [0.01, 0.19, 22.75], [-2.39, 2.69, 22.8], [-1.43, 4.18, 23.14], [-0.94, 1.67, 23.13], [-2.88, 2.58, 24.55], [0.56, 5.11, 24.45], [-0.99, 3.6, 25.87], [-1.43, 0.99, 25.9], [-2.4, 2.5, 26.34], [0.03, 5.01, 26.11], [0.94, 6.42, 26.64], [-3.45, 3.97, 26.64], [-1.81, 2.44, 27.91], [-0.19, 0.85, 40.87], [3.01, 4.15, 40.44], [-2.43, 1.54, 39.49], [3.01, 4.21, 37.92], [-2.41, 1.52, 37.1], [-0.17, 0.82, 36.31], [-2.37, 1.39, 34.67], [-0.12, 0.69, 33.89], [3.08, 4.0, 33.08], [-0.12, 0.7, 31.51], [-7.46, 5.07, 30.57], [-2.37, 1.32, 30.09], [-3.07, 3.85, 40.87], [0.13, 7.15, 40.44], [-5.31, 4.53, 39.49], [0.13, 7.21, 37.92], [-5.29, 4.52, 37.1], [-3.04, 3.82, 36.31], [-5.25, 4.39, 34.67], [-3.01, 3.69, 33.88], [0.2, 7.0, 33.06], [-2.99, 3.68, 31.47], [-0.76, 3.05, 30.62], [-5.21, 4.39, 30.08], [-5.95, 6.84, 40.87], [-7.54, 5.15, 40.44], [1.4, 2.53, 39.49], [-7.54, 5.21, 37.92], [1.42, 2.52, 37.1], [-5.92, 6.82, 36.31], [1.46, 2.39, 34.67], [-5.88, 6.68, 33.88], [-7.47, 5.0, 33.06], [-5.87, 6.69, 31.48], [-3.63, 6.07, 30.56], [1.45, 2.38, 30.1], [0.76, 4.85, 40.87], [-0.83, 3.15, 40.44], [-1.47, 5.53, 39.49], [-0.82, 3.22, 37.92], [-1.45, 5.52, 37.1], [0.79, 4.82, 36.31], [-1.41, 5.39, 34.67], [0.83, 4.69, 33.9], [-0.76, 3.01, 33.09], [0.85, 4.69, 31.52], [3.08, 4.05, 30.61], [-1.37, 5.35, 30.09], [-2.11, 7.84, 40.87], [-3.71, 6.15, 40.44], [-4.35, 8.53, 39.49], [-3.7, 6.21, 37.92], [-4.33, 8.52, 37.1], [-2.09, 7.82, 36.31], [-4.29, 8.38, 34.67], [-2.05, 7.69, 33.88], [-3.64, 6.0, 33.06], [-2.02, 7.69, 31.47], [0.2, 7.07, 30.57], [-4.27, 8.39, 30.11]], "largest_force_eV_per_A": 0.09}, "notes_on_the_results": {"warnings": ["AlF₃'s bare levels, and so the dipole, are those of its partly filled plane, and may be far from a real surface's. So may the line-up, where the crystals hardly bond."]}, "run_times": ["structure search with the learned potential PET-MAD and D3 (204 atoms): 1,202 s on 16 vCPUs (AMD EPYC).", "r²SCAN+rVV10 potentials and edges of a bulk crystal in our DFT code (8 atoms): 9 s on 16 vCPUs (AMD EPYC).", "HSE06 band edges of a bulk crystal in our DFT code (8 atoms): 10 s on 16 vCPUs (Intel Xeon).", "r²SCAN+rVV10 relaxation of a slab in our DFT code, 3 runs (60 to 204 atoms): 64 to 1,102 s each on 16 vCPUs (AMD EPYC, Intel Xeon).", "r²SCAN+rVV10 single point of a slab in our DFT code (204 atoms): 410 s on 60 vCPUs (AMD EPYC).", "r²SCAN+rVV10 single point of a slab in our DFT code, 2 runs (60 to 144 atoms): 81 to 133 s each on 16 vCPUs (AMD EPYC)."]}